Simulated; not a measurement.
{"material": "Cmcm HfGe₂(010) on I4/mmm Ba₄As₂O(001)", "family": "metals on semiconductors and insulators", "design": {"substrate": "Ba4As2O", "film": "HfGe2", "fit": 1}, "method": "One abrupt interface between two stoichiometric slabs in vacuum, at 0 K, with the film strained to the substrate. Indices are on the axes of each space group's standard setting. Each crystal was relaxed beforehand in r²SCAN+rVV10 in VASP. The learned potential PET-MAD ranked its faces and endings, and with D3 chose the arrangement, and but for magnetic metals and some other magnets set the film's thinning and inner displacements and each slab's far face, which DFT holds as they are. r²SCAN+rVV10 in our DFT code (PAW, 480 eV, dipole correction) relaxed up to 6 Å on each side of the interface, and the same atoms of each slab alone, for up to three pairs of endings. The values are those of the pair with the highest work of separation less the cost of its two cuts, which is the potential's less what the bare slabs gain in DFT. Band edges are those of the unstrained bulk crystals in HSE06, plus any spin–orbit shift from r²SCAN in VASP, lined up by the atoms' potentials in each slab's middle, and followed to the interface along any field there.", "check_against_measurements": {"summary": "The barriers were compared with published measurements on 249 pairs, whatever face was measured and with a pair's two barriers related by its measured gap, and were 0.45 eV off for electrons and 0.53 for holes (root mean square), with the largest misses on wide gaps. Their differences between two substrates under one metal beat predicting none, though for electrons only narrowly without the gaps of over 5 eV, but those between two metals on one substrate didn't: they were 0.44 eV off against 0.38, though 70% of those measured at 0.2 eV or more had the right sign. The works were compared with those of 62 pairs, mostly from liquid drops on ceramics or glass and then raised by 28% (the median by which the solid metals' calculated surface energies exceed their liquids' measured surface tensions), and were 0.76 J/m² too high on average, most of all on nitrides, SiC and diamond, and their differences were worse than predicting none (1.04 against 0.54 J/m²). The dipole is unchecked. Where two metals' barriers were calculated to differ by 0.65 eV or more, the measured difference was typically a third of that, so a ranking of metals is the calculation's, and may not hold in real contacts. The 25 electron barriers that were calculated at 0.6 eV or less, with 1.5 eV or more for holes, were 0.5 eV too low on average. About a fifth of the library was added after this comparison: most of its magnets, ordered alloys and semimetals, every crystal of over 24 atoms, and those with Pr, Nd or a noble gas. Eleven electron barriers with those metals, seven of them Cr's, were then 0.77 eV off, or 0.43 without Cr on BN, which was 2.2 eV too low. Three more were stopped unfinished.", "properties": {"electron barrier": {"bar": "missed, with an error in a change of substrate of 0.63 eV, against a bar of 0.40 and 1.31 for predicting no change", "least_change_taken_as_resolved": "0.65 eV"}, "hole barrier": {"bar": "missed, with an error in a change of substrate of 0.80 eV, against a bar of 0.40 and 1.71 for predicting no change", "least_change_taken_as_resolved": "0.8 eV"}}, "failed": {"a barrier's change between two metals on one substrate": "an error of 0.44 eV, against a bar of 0.40 and 0.38 for predicting no change", "work of separation": "an error in a change of 1.04 J/m², against a bar of 0.45 and 0.54 for predicting no change"}}, "known_limit": "Against measurements of liquid metals on crystals with a gap, this method's works of separation did worse than predicting no change. They are those of ideal, clean faces, and can be many times the measured ones, above all on diamond, SiC and nitrides. Our DFT code often warns that a k-mesh, which is shifted off Γ, lacks the crystal's symmetry. For 107 bulk crystals with that warning, the HSE06 gaps were within 0.1 eV of VASP's. Its effect on the slabs is untested.", "warnings": ["Nothing tests how far the two crystals would react in time, or whether this interface could be grown. Other faces, endings or oxygen contents can give very different values."], "caution": "Some of these results are doubtful; see the notes after them.", "substrate": {"formula": "Ba4As2O", "space_group": "I4/mmm", "lattice_lengths_A": [5.136, 5.136, 17.242], "face": "(001)", "cells_in_the_ending": 1, "outer_planes_before_relaxing": "Ba, As at 0.7 Å", "on_the_relaxed_bare_face": "each element's outermost atom lies at a depth of 0.0 Å for Ba, 0.7 Å for As and 2.5 Å for O", "hse06_gap_eV": 1.13, "r2scan_rvv10_gap_without_spin_orbit_coupling_eV": 0.94, "spin_orbit_coupling_included": true, "bare_ionisation_energy_eV": 3.28, "bare_electron_affinity_eV": 2.15}, "film": {"formula": "HfGe2", "space_group": "Cmcm", "lattice_lengths_A": [3.78, 14.938, 3.733], "face": "(010)", "cells_in_the_ending": 1, "outer_planes_before_relaxing": "Hf, Ge at 0.7 Å, Ge at 2.5 Å", "on_the_relaxed_bare_face": "each element's outermost atom lies at a depth of 0.0 Å for Ge and 0.9 Å for Hf", "note": "The lattice lengths are the unstrained crystal's, and the bare levels the strained film's.", "bare_work_function_eV": 4.61}, "fit": "2 cells of HfGe₂(010) on 1 of Ba₄As₂O(001), with [10-1] along [010], in 26.4 Å² and 45 atoms; the film is strained by −2.7% and −3.9% in the plane and +3.4% along its normal", "values": {"electron_barrier_eV": 0.18, "hole_barrier_eV": 0.95, "work_of_separation_J_per_m2": 1.17, "shortest_distance_across_A": 2.56, "interface_dipole_eV": 2.28}, "standard_errors": {}, "definitions": {"electron_barrier_eV": "The substrate's conduction edge less the Fermi level.", "hole_barrier_eV": "The Fermi level less the substrate's valence edge.", "work_of_separation_J_per_m2": "The energy to part the interface into two relaxed slabs, with the film still strained.", "shortest_distance_across_A": "The shortest distance between an atom of the substrate and one of the film.", "interface_dipole_eV": "How far joining raises the film's levels against the substrate's, from where a common vacuum level puts them."}, "search": ["the learned potential PET-MAD, with D3's dispersion, relaxed 32 placings of 2 pairs of endings, and has a work of separation of 1.14 J/m² for this one", "Ba₄As₂O ends, before relaxing and in one cell of its face, in Ba, As at 0.7 Å", "HfGe₂ ends, before relaxing and in one cell of its face, in Hf, Ge at 0.7 Å, Ge at 2.5 Å"], "other_endings": ["in the same DFT with HfGe₂ ending in Ge₂, Hf at 2.2 Å, Ge at 2.9 Å, which ranks 0.04 J/m² behind: electron barrier 0.44 eV, hole barrier 0.69 eV, dipole +2.63 eV and work of separation 1.13 J/m², with a bare work function of 5.22 eV for HfGe₂ and Ge–As nearest across (its joined cell's furthest atom, of Ge, moved 1.01 Å)"], "bonding": "shortest distance across 2.56 Å (Ge–As, the film's atom first); contacts within 1.17 times their covalent radii and 0.7 Å of both atoms' shortest: Ge–As 3.8 per nm² at 2.56 Å, Ge–Ba 3.8 per nm² at 3.54 Å, Hf–Ba 15.2 per nm² at 3.92–3.93 Å", "structure": {"cell_A": [[5.136, 0.0, 0.0], [0.0, 5.136, 0.0], [0.0, 0.0, 53.76]], "symbols": "Ba As Ba Ba O As Ba Ba As Ba Ba O As Ba Ba As Ba Ba O As Ba Ge Ge Hf Ge Ge Hf Ge Ge Hf Ge Ge Hf Ge Ge Hf Ge Ge Hf Ge Ge Hf Ge Ge Hf", "substrate_atoms": 21, "positions_from_the_learned_potential_A": [[0.0, 0.01, 7.21], [2.56, 2.57, 7.94], [2.57, 0.0, 10.19], [5.13, 2.57, 10.19], [0.0, 0.0, 9.77], [2.57, 2.57, 12.68], [0.0, 0.0, 13.36], [2.57, 2.57, 15.94], [0.0, 0.0, 16.62], [0.0, 2.57, 18.96], [2.57, 0.0, 18.96], [2.57, 2.57, 18.96], [0.0, 0.0, 21.3], [2.57, 2.57, 21.98], [0.0, 0.0, 24.56], [2.57, 2.57, 25.24], [2.56, 5.13, 27.54], [5.12, 2.56, 27.56], [0.0, 5.13, 27.29], [2.55, 2.56, 29.84], [0.03, 5.11, 30.79], [1.29, 1.28, 46.55], [1.29, 3.85, 46.53], [0.01, 5.13, 44.23], [2.57, 5.13, 43.71], [3.85, 1.28, 41.87], [1.29, 1.28, 41.08], [2.57, 5.13, 38.89], [0.01, 5.13, 38.89], [1.22, 3.92, 36.72], [1.42, 1.42, 35.75], [0.01, 5.14, 34.17], [0.0, 2.57, 33.71], [3.86, 3.85, 46.55], [3.86, 1.29, 46.53], [2.57, 2.56, 44.23], [0.01, 2.56, 43.71], [1.29, 3.85, 41.87], [3.85, 3.85, 41.08], [0.01, 2.57, 38.89], [2.57, 2.57, 38.89], [3.92, 1.22, 36.72], [3.72, 3.72, 35.75], [2.58, 2.57, 32.37], [2.58, 5.14, 33.71]], "relaxed_positions_A": [[0.0, 0.01, 7.21], [2.56, 2.57, 7.94], [2.57, 0.0, 10.19], [5.13, 2.57, 10.19], [0.0, 0.0, 9.77], [2.57, 2.57, 12.68], [0.0, 0.0, 13.36], [2.57, 2.57, 15.94], [0.0, 0.0, 16.62], [0.0, 2.57, 18.96], [2.57, 0.0, 18.96], [2.57, 2.57, 18.96], [0.0, 0.0, 21.3], [2.57, 2.57, 21.98], [0.0, 0.0, 24.56], [2.57, 2.57, 25.24], [2.57, 5.14, 27.52], [5.13, 2.57, 27.52], [0.0, 5.13, 27.3], [2.56, 2.57, 29.83], [0.01, 5.13, 30.76], [1.29, 1.29, 46.6], [1.29, 3.86, 46.58], [0.0, 5.13, 44.28], [2.57, 5.13, 43.76], [3.85, 1.28, 41.92], [1.28, 1.28, 41.13], [2.57, 5.13, 38.94], [0.0, 5.13, 38.94], [1.21, 3.92, 36.76], [1.42, 1.42, 35.79], [0.0, 5.13, 34.3], [0.0, 2.57, 33.73], [3.86, 3.85, 46.6], [3.85, 1.29, 46.58], [2.57, 2.56, 44.28], [0.0, 2.56, 43.76], [1.28, 3.85, 41.92], [3.85, 3.85, 41.13], [0.0, 2.57, 38.94], [2.57, 2.57, 38.94], [3.93, 1.21, 36.76], [3.72, 3.71, 35.79], [2.57, 2.57, 32.39], [2.57, 5.14, 33.73]], "largest_force_eV_per_A": 0.01}, "notes_on_the_results": {"warnings": ["The joined cell has rearranged, moving an atom of Ge in HfGe₂ by 1.8 Å, and another search could end elsewhere.", "Alone, the slab of HfGe₂ has rearranged, moving an atom of Ge by 1.4 Å, much as in the joined cell. Its bare levels are that slab's, and the work is measured against it."]}, "run_times": ["structure search with the learned potential PET-MAD and D3 (45 atoms): 153 s on 16 vCPUs (AMD EPYC).", "r²SCAN+rVV10 potentials and edges of a bulk crystal in our DFT code (7 atoms): 6 s on 16 vCPUs (AMD EPYC).", "HSE06 band edges of a bulk crystal in our DFT code (7 atoms): 10 s on 16 vCPUs (AMD EPYC).", "r²SCAN+rVV10 relaxation of a slab in our DFT code, 5 runs (21 to 45 atoms): 28 to 166 s each on 16 vCPUs (AMD EPYC, Intel Xeon).", "r²SCAN+rVV10 single point of a slab in our DFT code, 5 runs (21 to 45 atoms): 18 to 103 s each on 16 vCPUs (AMD EPYC)."]}